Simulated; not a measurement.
{"material": "amorphous Si₇₆Y₂₄ oxide", "family": "silicate, aluminate and oxynitride glasses", "design": {"Al": 0, "Mg": 0, "Sr": 0, "La": 0, "Y": 24, "Sc": 0, "Ta": 0, "Ti": 0, "nitrogen": 0}, "nominal_atomic_percent": {"Si": 26.39, "Y": 8.33, "O": 65.28}, "method": "One small cell of this glass, which a learned potential quenched from the melt. r²SCAN in the DFT code relaxed the atoms without spin, in a cell whose volume the potential had set, and HSE06 was run on the result. A gap lies between a cell's highest filled and lowest empty levels at Γ, so tail and defect states count. The formation energy is from the elements' crystals and O₂ and N₂ molecules, with no correction. The quench is many orders of magnitude faster than any real melt's, and the glass has no hydrogen or pores, so a deposited film may be denser or lighter. This composition may crystallise or unmix when it is really melted.", "check_against_measurements": "None of these values has been checked against measurements.", "atoms_in_the_cell": {"O": 51, "Si": 21, "Y": 6}, "shows_crystalline_order": false, "formation_energy_ev_per_atom": -3.077, "r2scan_gap_ev": 4.712, "hse06_gap_ev": 5.802, "relaxation": {"converged": true, "steps": 7, "energy_change_ev": -0.126, "largest_force_left_ev_per_angstrom": 0.026}, "structure_from_the_learned_potential": {"cubic_cell_side_angstrom": 10.444, "positions_angstrom": {"O": [[1.646, 3.26, 1.286], [2.994, 0.657, 4.239], [2.176, 5.213, 2.816], [1.515, 7.557, 9.053], [8.681, 4.191, 6.396], [8.38, 5.899, 3.08], [6.471, 8.569, 0.415], [0.889, 9.902, 3.086], [0.72, 1.949, 4.302], [4.108, 4.582, 0.918], [8.975, 9.027, 6.131], [6.649, 4.845, 4.663], [4.846, 6.565, 9.929], [8.367, 10.328, 0.325], [0.915, 10.136, 5.674], [6.713, 2.436, 9.045], [4.794, 4.144, 8.728], [7.138, 10.25, 4.786], [7.244, 7.59, 4.729], [7.838, 2.496, 4.672], [2.175, 6.14, 6.939], [9.491, 1.157, 6.793], [5.488, 1.678, 3.986], [7.674, 1.034, 2.565], [0.292, 7.162, 3.188], [10.292, 5.458, 1.39], [3.909, 2.24, 2.256], [1.327, 4.923, 9.061], [5.666, 6.378, 2.925], [2.46, 6.949, 4.608], [7.266, 5.945, 7.657], [8.338, 2.618, 0.617], [10.015, 6.147, 7.604], [2.607, 10.147, 8.923], [2.27, 0.661, 1.345], [10.171, 1.18, 1.601], [6.139, 3.168, 6.61], [6.64, 4.597, 0.124], [3.639, 4.64, 5.124], [0.174, 9.563, 8.107], [2.645, 7.459, 1.821], [4.704, 9.981, 2.513], [4.455, 1.565, 7.865], [3.284, 2.078, 9.98], [1.831, 1.97, 7.7], [8.882, 7.961, 1.518], [0.985, 4.582, 5.146], [0.715, 9.412, 0.279], [6.377, 8.827, 6.894], [8.425, 8.04, 9.335], [8.765, 4.192, 8.99]], "Si": [[8.677, 5.242, 7.729], [7.298, 3.689, 5.642], [0.842, 10.419, 1.544], [2.772, 2.157, 1.037], [1.883, 6.835, 3.116], [7.412, 8.922, 5.689], [8.58, 1.159, 1.255], [7.057, 1.202, 4.032], [7.631, 3.471, 9.904], [8.097, 8.718, 0.289], [5.092, 4.967, 10.12], [10.054, 10.109, 6.694], [2.332, 5.507, 5.459], [7.002, 6.267, 3.868], [2.985, 1.294, 8.566], [4.247, 0.881, 3.227], [9.541, 6.651, 2.194], [1.12, 6.209, 8.143], [1.283, 9.195, 9.191], [1.375, 0.439, 4.324], [5.472, 2.811, 8.047]], "Y": [[2.01, 5.426, 0.516], [4.474, 4.376, 3.223], [4.817, 8.027, 1.642], [0.35, 2.785, 6.468], [0.432, 3.787, 3.025], [6.435, 7.638, 8.629]]}}, "structure_relaxed_by_dft": {"cubic_cell_side_angstrom": 10.444, "positions_angstrom": {"O": [[1.63, 3.247, 1.31], [2.992, 0.616, 4.256], [2.188, 5.214, 2.834], [1.474, 7.573, 9.057], [8.67, 4.182, 6.403], [8.405, 5.877, 3.087], [6.463, 8.541, 0.384], [0.877, 9.899, 3.115], [0.75, 1.953, 4.339], [4.11, 4.571, 0.932], [9.005, 9.029, 6.151], [6.657, 4.858, 4.68], [4.849, 6.547, 9.943], [8.338, 10.302, 0.304], [0.944, 10.123, 5.709], [6.753, 2.447, 8.992], [4.779, 4.113, 8.76], [7.232, 10.231, 4.714], [7.286, 7.593, 4.721], [7.791, 2.491, 4.69], [2.183, 6.199, 6.934], [9.509, 1.18, 6.761], [5.47, 1.615, 4.017], [7.621, 1.11, 2.517], [0.299, 7.166, 3.152], [10.284, 5.433, 1.383], [3.891, 2.224, 2.288], [1.353, 4.938, 9.026], [5.7, 6.376, 2.921], [2.459, 6.999, 4.586], [7.247, 5.952, 7.641], [8.373, 2.599, 0.555], [10.018, 6.136, 7.567], [2.607, 10.142, 8.983], [2.247, 0.651, 1.366], [10.135, 1.124, 1.61], [6.09, 3.193, 6.606], [6.646, 4.578, 0.103], [3.632, 4.694, 5.124], [0.15, 9.646, 8.154], [2.655, 7.426, 1.795], [4.69, 9.968, 2.503], [4.472, 1.53, 7.902], [3.278, 2.09, 10.008], [1.862, 1.95, 7.718], [8.852, 7.914, 1.479], [0.989, 4.628, 5.151], [0.7, 9.386, 0.313], [6.398, 8.872, 6.852], [8.403, 8.03, 9.292], [8.782, 4.232, 8.983]], "Si": [[8.66, 5.267, 7.715], [7.281, 3.691, 5.663], [0.826, 10.397, 1.573], [2.761, 2.142, 1.067], [1.889, 6.846, 3.098], [7.453, 8.934, 5.677], [8.563, 1.141, 1.217], [7.051, 1.196, 4.019], [7.649, 3.479, 9.868], [8.081, 8.688, 0.249], [5.094, 4.96, 10.133], [10.066, 10.129, 6.7], [2.323, 5.572, 5.452], [7.028, 6.266, 3.876], [2.998, 1.283, 8.602], [4.231, 0.846, 3.241], [9.546, 6.637, 2.175], [1.108, 6.23, 8.13], [1.254, 9.208, 9.21], [1.374, 0.427, 4.354], [5.467, 2.803, 8.057]], "Y": [[2.003, 5.399, 0.508], [4.464, 4.397, 3.235], [4.828, 8.017, 1.617], [0.375, 2.806, 6.533], [0.465, 3.818, 3.084], [6.405, 7.663, 8.587]]}}, "run_times": ["a learned potential's quench at 7 K/ps in LAMMPS, 4 melts to a run, 4 runs (398 to 403 atoms): 3,924 to 4,207 s each on 4 vCPUs (AMD EPYC).", "a learned potential's quench of 6 small cells in LAMMPS (78 atoms): 181 s on 4 vCPUs (Intel Xeon).", "r²SCAN relaxation, 6 runs (78 to 83 atoms): 26 to 150 s each on 16 vCPUs (AMD EPYC, Intel Xeon).", "r²SCAN single point, 6 runs (78 to 83 atoms): 6 to 22 s each on 16 vCPUs (Intel Xeon).", "HSE06 single point, 6 runs (78 to 83 atoms): 20 to 28 s each on 16 vCPUs (Intel Xeon)."]}